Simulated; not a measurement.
{"formula": "Fr2K5O2Br3", "space_group": "I4/mmm", "property": "Bader charges", "method": {"name": "r²SCAN+rVV10, with Bader's analysis of the density", "program": "our DFT code", "known_error": "In our tests on over 100 crystals, our DFT code's and VASP's mean charges of an element differed by 0.01 e in the median, and by about 0.3 e at most, in perchlorates, where our DFT code's match a calculation with all the electrons."}, "notes": ["A Bader charge is not an oxidation state: in a salt it's usually smaller, and in an alloy it also counts how the atoms share the space.", "Our own script averages the atoms' charges, and gives any maximum of the density on a bond between two like atoms of a non-metal or metalloid to those atoms.", "The values leave out spin–orbit coupling.", "The remaining notes are on the crystal's structure and ground state.", "Nearly all the compounds of Fr from which the hull is built are copies of like elements' compounds, so a missing competing phase is likelier than usual.", "The gap in r²SCAN+rVV10 is typically 20 to 30% too narrow, by our tests."], "structure": {"cell": {"a": 5.224, "c": 28.087}, "sites": [["Fr", "4e", 0, 0, 0.1912], ["K", "2a", 0, 0, 0], ["K", "8g", 0, 0.5, 0.0896], ["O", "4e", 0, 0, 0.0923], ["Br", "2b", 0, 0, 0.5], ["Br", "4e", 0, 0, 0.3323]], "relaxed_in": "r²SCAN+rVV10", "starting_structure": "a guess, made by putting other elements into another crystal's structure, with its cell estimated from like compounds, by learned potentials and a fit to DFT's volumes"}, "values": {"mean_charges_e": {"Fr": 0.79, "K": 0.8, "O": -1.51, "Br": -0.85}, "mean_basin_volumes_Å3": {"Fr": 45.8, "K": 21.5, "O": 20.2, "Br": 45.9}}, "ground_state": {"method": "r²SCAN+rVV10", "program": "our DFT code", "energy_above_hull_meV_per_atom": 0, "magnetic_order": "none"}, "run_times": {"this_property": ["Our DFT code, r²SCAN+rVV10 single point with Bader charges (12 atoms, 100 k-points): 25 s on 4 vCPUs (Intel Xeon)."]}}